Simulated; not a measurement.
{"title": "Ordered monolayers of R–COOH (R = ethyl) on bare Co(0001)", "method": "Plane-wave PAW DFT in VASP 6.6.1, at 0 K with no vibrations. rev-vdW-DF2 relaxed the structures, and r²SCAN+rVV10, optB88-vdW and BEEF-vdW are single points on those. The three vdW-DFs use VASP's recommended PAW datasets at 500 eV, and r²SCAN+rVV10 harder ones at 600 eV. The single points have real-space projectors, a dipole correction and on a metal a finer mesh of k-points than the relaxations. Smearing is Gaussian, of 0.15 eV on a metal and otherwise 0.03, and energies are extrapolated to none. At each density, rigid molecules with extended chains were packed from random starts, the learned potential PET-MAD-S with D3 relaxed and varied the best of those, and DFT relaxed the lowest few. The free molecule is the lowest of up to four conformers, with its chain extended. The face is a ferromagnet, with collinear spins.", "known_errors": "This kind of calculation missed our marks against measured monolayers, each of which was compared at its measured density, or else at the one with the lowest energy per molecule. For 33 layers the change of work function was off by 0.5 to 0.6 eV (69 to 87%, by the functional), mostly too negative, which is about as poor as guessing one value. Only 8 of those were measured from a clean face, and there rev-vdW-DF2 was off by 0.4 eV (56%). The tilts of 22 were off by 23° (109%), mostly too large. The thicknesses of 13 were off by 18%, and the densities of 18 by 19%, both mostly too small. The energies are unchecked. A second, harder search of 55 random layers found a packing over 0.1 eV lower for 3 of them, by up to 0.3 eV (16%). It moved their changes of work function, which depend strongly on the packing, by about 0.14 eV (12%) on average, and by up to 1.6 eV. Finer k-points moved 16 layers' energies by at most 0.02 eV (0.3% on average). The layer is a perfect crystal with at most three molecules in its cell, on a flat face. So small a cell can space the heads unevenly, which overstates a layer's crowding. A real layer has disordered chains, domains and pinholes, and may rebuild the face, as thiolates do on Cu, Ag and Au by binding adatoms. The search started from the stated form of the head, with acidic protons free to move, so another form may be lower. No barrier to forming the layer, or to its falling apart, was calculated. The energies leave out the entropy that a gas loses on binding, and any solvent, so they don't by themselves say which density forms. ", "face": {"name": "bare Co(0001)", "made": "The slab was cut from the bulk crystal, with 4 atomic layers. The lowest 2 are held at the bulk's places. It keeps the lattice constants of r²SCAN+rVV10, and was relaxed again in each layer's own cell."}, "molecule": {"formula": "C₃H₆O₂", "smiles": "OC(=O)CC", "R": "ethyl"}, "equation": "R–COOH → RCOO* + ½ H₂", "notation": "* marks what is on the face, and a negative energy is downhill from the clean face and the gas. A tilt is from the face's normal, and the thickness runs from the clean face's highest atom to each molecule's highest, both other than H, and is averaged over the cell's molecules. The change of work function is that of the vacuum level over the face, against that under the slab. The change of moment is the whole cell's spin less the clean slab's, and is uncertain by about 0.2 μB, a third of a thiolate's.", "layers": [{"molecules_per_nm²": 5.44, "area_per_molecule_Å²": 18.4, "molecules_in_the_cell": 2, "k_points": "5×10, and 4×7 in r²SCAN+rVV10", "energy_of_the_equation_per_molecule_eV": {"rev-vdW-DF2": -1.09, "r²SCAN+rVV10": -1.18, "optB88-vdW": -1.26, "BEEF-vdW": -0.72}, "energy_per_area_in_rev-vdW-DF2_eV_per_nm²": -5.9, "change_of_work_function_eV": {"rev-vdW-DF2": -1.63, "r²SCAN+rVV10": -1.63, "optB88-vdW": -1.54, "BEEF-vdW": -1.42}, "change_of_moment_per_molecule_μB": {"rev-vdW-DF2": -0.1, "r²SCAN+rVV10": 0.2, "optB88-vdW": -0.1, "BEEF-vdW": 0.0}, "work_function_of_the_clean_slab_eV": {"rev-vdW-DF2": 5.23, "r²SCAN+rVV10": 5.11, "optB88-vdW": 5.22, "BEEF-vdW": 5.14}, "thickness_Å": 4.9, "each_molecule's_bonds_to_the_face_Å": ["O–Co 1.97, O–Co 1.98", "O–Co 1.97, O–Co 1.99"], "packings_relaxed_with_the_potential": 80, "DFT's_other_packings_above_it_eV_per_molecule": [0.03, 0.12]}, {"molecules_per_nm²": 4.76, "area_per_molecule_Å²": 21.0, "molecules_in_the_cell": 1, "k_points": "8×10, and 6×7 in r²SCAN+rVV10", "energy_of_the_equation_per_molecule_eV": {"rev-vdW-DF2": -1.18, "r²SCAN+rVV10": -1.24, "optB88-vdW": -1.35, "BEEF-vdW": -0.85}, "energy_per_area_in_rev-vdW-DF2_eV_per_nm²": -5.6, "change_of_work_function_eV": {"rev-vdW-DF2": -1.6, "r²SCAN+rVV10": -1.63, "optB88-vdW": -1.57, "BEEF-vdW": -1.4}, "change_of_moment_per_molecule_μB": {"rev-vdW-DF2": 0.0, "r²SCAN+rVV10": 0.2, "optB88-vdW": -0.1, "BEEF-vdW": 0.0}, "work_function_of_the_clean_slab_eV": {"rev-vdW-DF2": 5.23, "r²SCAN+rVV10": 5.11, "optB88-vdW": 5.24, "BEEF-vdW": 5.14}, "thickness_Å": 4.5, "each_molecule's_bonds_to_the_face_Å": ["O–Co 1.97, O–Co 1.97"], "packings_relaxed_with_the_potential": 63, "DFT's_other_packings_above_it_eV_per_molecule": [0.03, 0.03]}, {"molecules_per_nm²": 3.81, "area_per_molecule_Å²": 26.3, "molecules_in_the_cell": 1, "k_points": "7×10, and 5×7 in r²SCAN+rVV10", "energy_of_the_equation_per_molecule_eV": {"rev-vdW-DF2": -1.13, "r²SCAN+rVV10": -1.19, "optB88-vdW": -1.28, "BEEF-vdW": -0.8}, "energy_per_area_in_rev-vdW-DF2_eV_per_nm²": -4.3, "change_of_work_function_eV": {"rev-vdW-DF2": -1.44, "r²SCAN+rVV10": -1.5, "optB88-vdW": -1.36, "BEEF-vdW": -1.26}, "change_of_moment_per_molecule_μB": {"rev-vdW-DF2": -0.1, "r²SCAN+rVV10": 0.4, "optB88-vdW": -0.1, "BEEF-vdW": 0.0}, "work_function_of_the_clean_slab_eV": {"rev-vdW-DF2": 5.23, "r²SCAN+rVV10": 5.12, "optB88-vdW": 5.23, "BEEF-vdW": 5.13}, "thickness_Å": 4.3, "each_molecule's_bonds_to_the_face_Å": ["O–Co 1.97, O–Co 1.97"], "packings_relaxed_with_the_potential": 57, "DFT's_other_packings_above_it_eV_per_molecule": [0.0, 0.01]}], "between_the_densities": {"molecules_per_nm²_with_the_lowest_energy_per_molecule": {"rev-vdW-DF2": 4.76, "r²SCAN+rVV10": 4.76, "optB88-vdW": 4.76, "BEEF-vdW": 4.76}, "one_density_is_within_0.05_eV_of_the_lowest_in_every_method": true, "energy_of_each_added_molecule_eV": {"from 3.81 to 4.76 per nm²": {"rev-vdW-DF2": -1.4, "r²SCAN+rVV10": -1.4, "optB88-vdW": -1.6, "BEEF-vdW": -1.1}, "from 4.76 to 5.44 per nm²": {"rev-vdW-DF2": -0.5, "r²SCAN+rVV10": -0.8, "optB88-vdW": -0.6, "BEEF-vdW": 0.2}}, "note": "An added molecule's energy is a small difference between two layers, which magnifies their errors several times."}, "structure_of_one_layer": {"molecules_per_nm²": 4.76, "cell_Å": [[-4.927, 0.0, 0.0], [0.0, -4.267, 0.0], [0.0, 0.0, 30.0]], "atoms_Å": ["Co -3.69 -0.71 1.00 held", "Co -2.46 -1.42 3.00 held", "Co -3.67 -0.69 5.05", "Co -2.43 -1.43 7.04", "Co -1.23 -0.71 1.00 held", "Co 0.00 -1.42 3.00 held", "Co -1.24 -0.72 5.02", "Co 0.01 -1.42 6.92", "Co -2.46 -2.84 1.00 held", "Co -1.23 -3.56 3.00 held", "Co -2.48 -2.83 5.06", "Co -1.23 -3.56 6.91", "Co 0.00 -2.84 1.00 held", "Co -3.69 -3.56 3.00 held", "Co 0.02 -2.85 5.02", "Co -3.72 -3.55 7.05", "O -8.67 -3.39 9.01", "C -7.88 -2.57 9.60", "O -7.19 -1.68 9.00", "C -7.71 -2.68 11.10", "C -6.25 -2.99 11.44", "H -8.39 -3.47 11.47", "H -8.02 -1.73 11.55", "H -6.13 -3.10 12.53", "H -5.92 -3.92 10.95", "H -5.60 -2.18 11.09"]}, "run_times": ["rev-vdW-DF2 relaxation of a molecule in VASP, with the learned potential PET-MAD-S choosing the steps, 2 runs (11 atoms): 170 to 171 s each on 32 vCPUs (AMD EPYC, Intel Xeon).", "single points of a molecule in VASP, in rev-vdW-DF2, optB88-vdW, BEEF-vdW (11 atoms): 216 s on 32 vCPUs (AMD EPYC).", "single points of a molecule in VASP, in r²SCAN+rVV10 (11 atoms): 245 s on 32 vCPUs (AMD EPYC).", "rev-vdW-DF2 relaxation of a molecule in VASP, with the learned potential PET-MAD-S choosing the steps (2 atoms): 160 s on 8 vCPUs (AMD EPYC).", "single points of a molecule in VASP, in rev-vdW-DF2, optB88-vdW, BEEF-vdW (2 atoms): 206 s on 8 vCPUs (AMD EPYC).", "single points of a molecule in VASP, in r²SCAN+rVV10 (2 atoms): 183 s on 8 vCPUs (AMD EPYC).", "search over packings with the learned potential PET-MAD-S and D3 (48 atoms): 365 s on 32 vCPUs (AMD EPYC).", "rev-vdW-DF2 relaxation in VASP, with the learned potential PET-MAD-S choosing the steps, 17 runs (16 to 48 atoms): 1,013 to 8,637 s each on 16 vCPUs (AMD EPYC, Intel Xeon).", "single points in VASP, in rev-vdW-DF2, optB88-vdW, BEEF-vdW, with spin, 10 runs (16 to 48 atoms): 1,164 to 4,230 s each on 32 vCPUs (AMD EPYC, Intel Xeon).", "single points in VASP, in r²SCAN+rVV10, with spin, 6 runs (16 to 48 atoms): 2,633 to 9,306 s each on 32 vCPUs (AMD EPYC).", "search over packings with the learned potential PET-MAD-S and D3, 2 runs (26 to 30 atoms): 131 to 176 s each on 16 vCPUs (Intel Xeon)."]}